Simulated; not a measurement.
{"subject": "Segregation of Zn to the Σ9 (114)[1-10] symmetric tilt boundary of W (bcc)", "series": ["Guests at the Σ9 (114)[1-10] symmetric tilt boundary of W (bcc), in which the guest changes", "Zn at the grain boundaries of W (bcc), in which the boundary changes", "Zn at the Σ9 (114)[1-10] symmetric tilt boundary of bcc metals, in which the host changes"], "method": "Plane-wave PAW r²SCAN, at a cutoff of 360 eV, with no spin–orbit coupling, zero-point energy or entropy. The periodic cell has 136 sites and one guest for every 0.85 nm² of the boundary, 9.0 Å from its images. Its size is fixed, and its second boundary, whose atoms are held, is 13.0 Å away. The learned potential PET-MAD proposed forms at the boundary from 25 starts. r²SCAN relaxed 6 of those forms, mostly the likeliest to be lowest. The perfect crystal, in a cell of 128 sites, was searched likewise. The starts had the guest both on sites and in holes, and an atom that it replaces goes to the perfect crystal. A guest beside a vacancy wasn't tried, and a large one may lie lower there. Relaxations ran to 0.015 eV/Å, looser than the program's default, on 4 k-points with a Gaussian smearing of 0.25 eV. Each energy is a single point on 24 k-points, at a smearing of 0.15 eV, with a search for lower electronic states, extrapolated to no smearing. In those the program solves a few k-points and interpolates to the rest, which isn't its default, and the search's trials take a coarser mesh. The other cells' meshes are about as dense. The other methods are such single points on r²SCAN's lowest structures, scaled to their own volume of W: PBEsol (330 eV, lengths × 0.9952) and RPBE (330 eV, lengths × 1.0091). Neighbours are an element's atoms up to 1.25 times as far as its nearest. A segregation energy is a form's energy less that of the guest's lowest form in the perfect crystal, so a negative one means that the boundary binds it. Whether the guest would dissolve or precipitate isn't tested.", "known_errors": "In our tests on 14 cases in metals, twice the area moved the lowest segregation energy by 0.04 eV on average (6% of the mean size, and at most 0.20 eV), and the change in the work of separation by 0.05 eV on average (5% of the mean size, and at most 0.39 eV). Harder searches on other potentials found a form over 0.05 eV lower, in the bulk or at the boundary, in none of 40 random cases, and on the faces in 1 of 40.", "lab_check": "This sort missed its lab check, of segregation energies in metals. Differences between guests' enthalpies in one metal were off by 0.43 eV, or 139% of their measured size. The median of three of our higher-energy boundaries stood for a polycrystal. Ours is the lowest site's energy at 0 K, while a measurement is made hot, and averages over many sites.", "clean_boundary": {"method": "r²SCAN", "crystal": "bcc", "sigma": 9, "disorientation_deg": 38.94, "energy_J_m2": 2.654, "excess_volume_A": 0.35, "work_of_separation_J_m2": 5.47, "roomiest_hole_radius_A": 2.22, "roomiest_hole_radius_in_the_bulk_A": 1.77, "repeat_in_coincidence_cells": 1, "found_by": "A search of 4,197 trials on interatomic potentials, ranked by the learned PET-MAD, varied the grains' slide, the boundary's number of atoms and its repeat, at the crystal's composition. r²SCAN relaxed the lowest candidates, and this is the lowest of those that ended soundly, or the simplest that ties with it."}, "in_the_perfect_crystal": [{"form": "in place of W", "r²SCAN": {"site_without_the_guest": {"neighbours": "14 W at a mean 2.92 Å", "Voronoi_volume_A3": 15.9}, "guest_to_neighbours_A": {"W": [2.77, 2.77, 2.77, 2.77, 2.77, 2.77, 2.77, 2.77, 3.13, 3.13, 3.13, 3.13, 3.13, 3.14]}, "guest_Voronoi_volume_A3": 16.1, "largest_move_of_the_host_A": 0.04, "guest_Bader_charge_e": 0.01}}], "at_the_boundary": [{"form": "in place of W, on the plane (the tightest site)", "such_places_per_nm2": 4.69, "r²SCAN": {"site_without_the_guest": {"neighbours": "11 W at a mean 2.80 Å", "Voronoi_volume_A3": 15.6}, "guest_to_neighbours_A": {"W": [2.6, 2.62, 2.66, 2.66, 2.66, 2.67, 2.69, 2.89, 2.92, 3.03, 3.04]}, "guest_Voronoi_volume_A3": 15.1, "largest_move_of_the_host_A": 0.16, "guest_Bader_charge_e": -0.38, "segregation_energy_eV": -0.97}}, {"form": "in place of W, 0.3 Å from the plane (the roomiest site)", "such_places_per_nm2": 4.69, "r²SCAN": {"site_without_the_guest": {"neighbours": "12 W at a mean 3.07 Å", "Voronoi_volume_A3": 19.9}, "guest_off_that_site_A": 0.38, "guest_to_neighbours_A": {"W": [2.8, 2.9, 2.91, 3.0, 3.0, 3.06, 3.06, 3.13, 3.14, 3.14, 3.32, 3.37, 3.37, 3.48, 3.48]}, "guest_Voronoi_volume_A3": 20.2, "largest_move_of_the_host_A": 0.03, "guest_Bader_charge_e": 0.21, "segregation_energy_eV": -0.63}}, {"form": "in place of W, 1.3 Å from the plane", "such_places_per_nm2": 4.69, "r²SCAN": {"site_without_the_guest": {"neighbours": "11 W at a mean 2.87 Å", "Voronoi_volume_A3": 16.9}, "guest_to_neighbours_A": {"W": [2.59, 2.63, 2.63, 2.71, 2.72, 2.74, 2.8, 2.91, 3.01, 3.01, 3.07]}, "guest_Voronoi_volume_A3": 16.1, "largest_move_of_the_host_A": 0.12, "guest_Bader_charge_e": -0.26, "segregation_energy_eV": -0.5}}, {"form": "in place of W, 1.4 Å from the plane", "such_places_per_nm2": 4.69, "r²SCAN": {"site_without_the_guest": {"neighbours": "13 W at a mean 2.91 Å", "Voronoi_volume_A3": 16.1}, "guest_to_neighbours_A": {"W": [2.64, 2.69, 2.69, 2.71, 2.71, 2.72, 2.77, 2.87, 3.04, 3.06, 3.06]}, "guest_Voronoi_volume_A3": 16.0, "largest_move_of_the_host_A": 0.3, "guest_Bader_charge_e": -0.17, "segregation_energy_eV": -0.47}}, {"form": "in place of W, 2.0 Å from the plane", "such_places_per_nm2": 4.69, "r²SCAN": {"site_without_the_guest": {"neighbours": "11 W at a mean 2.90 Å", "Voronoi_volume_A3": 17.3}, "guest_to_neighbours_A": {"W": [2.61, 2.66, 2.7, 2.76, 2.77, 2.83, 3.05, 3.06, 3.15, 3.21, 3.23]}, "guest_Voronoi_volume_A3": 17.8, "largest_move_of_the_host_A": 0.09, "guest_Bader_charge_e": -0.1, "segregation_energy_eV": -0.41}}, {"form": "in place of W, 2.1 Å from the plane", "such_places_per_nm2": 4.69, "r²SCAN": {"site_without_the_guest": {"neighbours": "13 W at a mean 2.92 Å", "Voronoi_volume_A3": 16.4}, "guest_to_neighbours_A": {"W": [2.62, 2.68, 2.69, 2.76, 2.76, 2.82, 2.98, 3.05, 3.06, 3.12, 3.18, 3.2]}, "guest_Voronoi_volume_A3": 17.1, "largest_move_of_the_host_A": 0.61, "guest_Bader_charge_e": -0.1, "segregation_energy_eV": -0.21}}], "lowest_form": {"segregation_energy_eV": {"r²SCAN": -0.97, "PBEsol": -0.86, "RPBE": -0.76}, "agreement": "The methods agree on the sign. In r²SCAN, PBEsol and RPBE the boundary binds the guest. They span 0.21 eV, or 22% of the largest."}, "cohesion": {"method": "The cell is parted at the weakest cut that was found for the clean boundary (others may be as weak) by 13 Å of vacuum, with a dipole correction, and relaxed. The change in the work of separation is the guest's energy on the faces less that in its lowest form at the boundary (Rice and Wang's measure), so a positive one strengthens it and a negative one embrittles it. This is ideal brittle parting, with no plasticity, and it matters only as far as the guest gathers there. r²SCAN relaxed 3 of the potential's forms on the faces.", "lab_check": "This sort passed its lab check, of the sign of a guest's effect on cohesion in metals. Most of those measurements are loose, and the size of the change is unchecked.", "with_the_guest_in_its_lowest_form_on_or_just_under_either_face": {"form": "added, 0.8 Å beyond the outermost plane of a face", "r²SCAN": {"guest_to_neighbours_A": {"W": [2.64, 2.72, 2.72, 2.77, 3.04, 3.04, 3.07]}, "largest_move_of_the_host_A": 0.1, "guest_Bader_charge_e": -0.19, "change_in_work_function_eV": 0.1, "segregation_energy_eV": -2.57}, "change_in_work_of_separation_eV_per_guest": {"r²SCAN": -1.6, "PBEsol": -1.57, "RPBE": -1.67}, "at_this_coverage": {"r²SCAN": {"J_m2": -0.3, "percent_of_the_clean_work": -5.5}}, "agreement": "The methods agree on the sign. In r²SCAN, PBEsol and RPBE it lowers the work of separation of the boundary. They span 0.10 eV, or 6% of the largest."}, "with_the_guest_left_where_that_cut_finds_it": {"form": "in place of W, in the outermost plane of a face", "r²SCAN": {"site_without_the_guest": {"neighbours": "5 W at a mean 2.68 Å"}, "guest_to_neighbours_A": {"W": [2.61, 2.69, 2.69, 2.72, 3.0, 3.17, 3.17]}, "largest_move_of_the_host_A": 0.08, "guest_Bader_charge_e": -0.19, "change_in_work_function_eV": -0.05, "segregation_energy_eV": -2.35}, "change_in_work_of_separation_eV_per_guest": {"r²SCAN": -1.39, "PBEsol": -1.41, "RPBE": -1.49}, "at_this_coverage": {"r²SCAN": {"J_m2": -0.26, "percent_of_the_clean_work": -4.8}}, "agreement": "The methods agree on the sign. In r²SCAN, PBEsol and RPBE it lowers the work of this parting, which isn't the easiest. They span 0.10 eV, or 7% of the largest."}}, "structure": {"about": "The lowest form at the boundary, relaxed in r²SCAN, in Å, from the guest outwards. The boundary is normal to z.", "cell": [[8.963, 0.0, 0.0], [0.0, 9.507, 0.0], [0.0, 0.0, 26.092]], "atoms": "Zn 0.00 0.00 0.00; W 0.00 -1.61 -2.04; W 0.00 -1.67 2.02; W -2.24 0.45 1.37; W 2.25 0.53 -1.32; W 2.24 0.45 1.37; W -2.25 0.53 -1.32; W 0.00 2.68 0.17; W 0.00 1.06 -2.69; W 0.00 1.00 2.74; W -2.17 -2.09 0.35; W 2.17 -2.10 0.35; W 2.24 -1.06 -3.48; W -2.24 -1.06 -3.48; W -2.24 3.07 2.05; W 2.24 3.07 2.04; W -2.24 -1.12 3.55; W 2.24 -1.12 3.55; W 2.24 3.12 -2.03; W -2.24 3.12 -2.03; W 0.00 -4.18 -1.34; W 4.48 -0.05 0.01; W 0.00 -4.28 1.40; W 0.00 -0.51 -4.99; W 0.00 -0.59 5.02; W 2.24 1.60 -4.25; W -2.24 1.60 -4.25; W 0.00 3.63 3.54; W 0.00 3.69 -3.47; W -2.24 1.53 4.30; W 2.24 1.53 4.30; W 2.24 -3.68 -2.72; W -2.25 -3.68 -2.72; W -2.24 -3.74 2.80; W 2.24 -3.74 2.80; W 4.48 -1.63 -2.07; W 4.48 2.63 0.32; W 2.24 4.70 0.01; W -2.24 4.70 0.01; W -4.48 -1.68 2.07; W 0.00 -3.14 -4.25; W 4.48 1.09 -2.74; W -4.48 1.01 2.81; W 0.00 -3.22 4.31; W 0.00 2.12 -5.72; W 0.00 2.04 5.77; W 4.48 -4.20 -1.36; W -4.48 -4.26 1.39; W 2.24 -2.63 -5.73; W -2.24 -2.63 -5.73; W 4.48 -0.51 -5.00; W -4.48 -0.59 5.03; W -4.48 3.63 3.54; W 2.24 -2.70 5.78; W -2.24 -2.70 5.78; W 4.48 3.70 -3.49; W 2.24 0.01 -6.48; W -2.24 0.01 -6.48; W -2.24 4.16 5.04; W 2.24 4.16 5.04; W 2.24 -0.06 6.54; W -2.24 -0.06 6.54; W -2.24 4.24 -4.99; W 2.24 4.24 -4.99; W 4.48 -3.15 -4.27; W -4.48 -3.22 4.31; W 0.00 -2.10 -7.23; W 4.48 2.12 -5.74; W 4.48 2.05 5.79; W 0.00 -2.18 7.29; W 0.00 0.54 -7.98; W 2.24 2.65 -7.23; W -2.24 2.65 -7.23; W 0.00 -4.75 -6.48; W 0.00 0.46 8.02; W 2.24 2.58 7.29; W 0.00 4.69 6.54; W -2.24 2.58 7.29; W 4.48 -2.10 -7.24; W 4.48 -2.17 7.29; W 2.24 -1.59 -8.71; W -2.24 -1.59 -8.71; W 4.48 0.53 -7.99; W 4.48 -4.74 -6.48; W -2.24 -1.67 8.77; W 2.24 -1.67 8.77; W 4.48 0.45 8.02; W 4.48 4.69 6.54; W 0.00 3.17 -8.71; W 0.00 3.09 8.76; W -2.24 -4.22 -7.99; W 2.24 -4.22 -7.99; W 2.24 -4.30 8.03; W -2.24 -4.30 8.03; W 2.24 1.07 -9.48; W -2.24 1.07 -9.48; W 2.24 0.99 9.54; W -2.24 0.99 9.54; W 0.00 -3.68 -9.48; W 0.00 -3.76 9.53; W 0.00 -1.06 -10.22; W 4.48 3.17 -8.72; W 4.48 3.08 8.77; W 0.00 -1.14 10.30; W 0.00 1.57 10.97; W 0.00 1.63 -10.97; W -2.24 3.69 -10.22; W 2.24 3.69 -10.22; W 4.48 -3.68 -9.48; W 2.24 3.61 10.30; W -2.24 3.61 10.30; W 4.48 -3.76 9.54; W 4.48 -1.06 -10.22; W 4.48 -1.14 10.30; W -2.24 -3.12 -10.97; W 2.24 -3.12 -10.97; W -2.24 -3.19 10.97; W 2.24 -3.19 10.97; W 2.24 -0.52 -11.64; W -2.24 -0.52 -11.64; W 2.24 -0.61 11.70; W -2.24 -0.61 11.70; W -4.48 1.57 10.97; W 4.48 1.63 -10.97; W 0.00 4.23 -11.64; W 0.00 4.15 11.70; W 0.00 -2.65 -12.74; W 0.00 0.01 -13.04; W 2.24 2.10 -12.74; W -2.24 2.10 -12.74; W 4.48 4.23 -11.64; W 4.48 4.15 11.70; W 4.48 -2.65 -12.74; W -4.48 0.01 -13.04; W 2.24 -4.74 -13.04; W -2.24 -4.74 -13.04"}, "run_times": ["relaxations with the learned potential PET-MAD, which propose the guest's sites, 3 runs (128 to 136 atoms): 77 to 131 s each on 16 vCPUs (AMD EPYC, Intel Xeon).", "r²SCAN relaxation, 18 runs (128 to 137 atoms): 110 to 1,837 s each on 8 vCPUs (AMD EPYC, AMD EPYC 9755, Intel Xeon).", "r²SCAN single point, with a search for lower electronic states, in the DFT code, 3 runs (128 to 136 atoms): 365 to 1,077 s each on 16 vCPUs (Intel Xeon).", "PBEsol stresses of the perfect crystal, for its lattice, in the DFT code (1 atoms): 4 s on 16 vCPUs (AMD EPYC).", "PBEsol single point, with a search for lower electronic states, in the DFT code, 2 runs (128 atoms): 127 to 343 s each on 16 vCPUs (AMD EPYC, Intel Xeon).", "RPBE stresses of the perfect crystal, for its lattice, in the DFT code (1 atoms): 5 s on 16 vCPUs (AMD EPYC).", "RPBE single point, with a search for lower electronic states, in the DFT code, 2 runs (128 atoms): 114 to 177 s each on 16 vCPUs (AMD EPYC, AMD EPYC 9755).", "r²SCAN single point, with a search for lower electronic states, in the DFT code, 9 runs (136 to 137 atoms): 36 to 80 s each on one H100.", "PBEsol single point, with a search for lower electronic states, in the DFT code, 5 runs (136 to 137 atoms): 20 to 38 s each on one H100.", "RPBE single point, with a search for lower electronic states, in the DFT code, 5 runs (136 to 137 atoms): 23 to 33 s each on one H100."]}